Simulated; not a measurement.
{"formula": "La2Mg17Ru4", "space_group": "I-42m", "property": "orbital make-up of the electronic states", "method": {"name": "r²SCAN, with Löwdin's projections of the states", "program": "our DFT code", "known_error": "In our tests on 61 crystals, our DFT code and VASP agreed within 0.05 eV on a centre and 1 point on a share nine times in ten, but another choice of orbitals often changes a share by 10 to 60% of itself, and typically moves a centre by 0.1 eV, or by 0.3 for an early metal's d and 0.7 for a metal's p."}, "notes": ["Our DFT code projects the states on free atoms' orbitals, made orthogonal by Löwdin's method, and our own script averages over energy, so counts and shares are approximate.", "A shell's centre is the mean energy of the middle 80% of its filled states, over all its element's atoms, and its marks are the means around their 10% and 90% points. Its count includes its share of the bonds, so a formally empty shell has one too.", "Energies are from the Fermi level, and states are counted down to −12 eV, or −17 for La 5d. A shell may have gaps between its marks, so its centre is a mean and needn't be a level. Weight in a distant band can pull a mark far out, and the centre too.", "Densities of states are of both spins, and are converged to about 5%, except beside narrow peaks and in dips. Those at the Fermi level are averaged over about 0.1 eV, so beside a steep edge they take in its tail.", "The d shell of La is wide enough to take in part of the neighbours' states, so its weight in the filled states and at the Fermi level can be too high.", "The f shell of La is empty in the free atom, so its count is mixed in from other states, and its weight in the filled states and at the Fermi level depends much on the projection."], "caution": "Some of these results are doubtful; see the notes after them.", "structure": {"cell": {"a": 9.896, "c": 10.054}, "sites": [["La", "4e", 0, 0, 0.3472], ["Mg", "2a", 0, 0, 0], ["Mg", "8g", 0.3221, 0, 0.5], ["Mg", "8i", 0.2172, 0.2172, 0.0687], ["Mg", "16j", 0.0507, 0.2984, 0.8106], ["Ru", "8i", 0.1752, 0.1752, 0.3337]], "relaxed_in": "r²SCAN", "starting_structure": "a guess, made by putting other elements into another crystal's structure, and relaxing or resizing it with learned potentials"}, "values": {"filled_shells": {"La 5d": {"electrons_per_atom": 2.9, "centre_eV": -2.33, "lower_mark_eV": -3.8, "upper_mark_eV": -0.5}, "La 4f": {"electrons_per_atom": 0.4, "centre_eV": -1.35, "lower_mark_eV": -2.4, "upper_mark_eV": -0.3}, "Ru 4d": {"electrons_per_atom": 8.0, "centre_eV": -1.92, "lower_mark_eV": -3.0, "upper_mark_eV": -0.9}}, "states_at_the_fermi_level_per_eV_per_atom": 0.49, "mean_states_per_eV_per_atom_in_ranges_from_the_fermi_level": {"−1.5 to 0 eV": 0.57, "−0.3 to 0 eV": 0.53, "0 to 0.3 eV": 0.45, "0 to 1.5 eV": 0.4}, "shares_at_the_fermi_level_percent": {"Ru 4d": 21, "La 5d": 10, "La 4f": 2, "the rest": 67}, "states_at_the_fermi_level_per_eV_per_atom_of_its_element": {"La 5d": 0.55, "La 4f": 0.12, "Ru 4d": 0.6}}, "ground_state": {"method": "r²SCAN", "program": "our DFT code", "energy_above_hull_meV_per_atom": 10, "magnetic_order": "none"}, "notes_on_the_results": {"notes": ["Within 1.5 eV of the Fermi level the density of states, per eV and atom and averaged over about 0.1 eV, is highest (1.04) at the lower end of that range. Within 1.5 eV of the Fermi level it is lowest (0.28) at +0.60 eV.", "The rest of the states lies in shells that aren't named, such as most elements' outer s, or in no orbital, as between the atoms. At the Fermi level it is so large that the named shells are a poor description. Most metals' empty p shells aren't projected on, so their neighbours' counts and shares take in part of that weight."]}, "run_times": {"this_property": ["Our DFT code, r²SCAN single point with density of states (23 atoms, 5×5×5 k-mesh, 10×10×10 k-mesh for the density of states): 2.4 min on 16 vCPUs (Intel Xeon)."]}}